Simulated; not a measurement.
{"formula": "TaSbO5", "space_group": "P2_1/m", "property": "Bader charges", "method": {"name": "r²SCAN, with Bader's analysis of the density", "program": "our DFT code", "known_error": "In our tests on over 100 crystals, our DFT code's and VASP's mean charges of an element differed by 0.01 e in the median, and by about 0.3 e at most, in perchlorates, where our DFT code's match a calculation with all the electrons."}, "notes": ["Sites are numbered by element in the order of the structure's list, and are given only where an element's atoms differ by 0.05 e or more.", "A Bader charge is not an oxidation state: in a salt it's usually smaller, and in an alloy it also counts how the atoms share the space.", "Our own script averages the atoms' charges, and gives any maximum of the density on a bond between two like atoms of a non-metal or metalloid to those atoms.", "The values leave out spin–orbit coupling.", "The remaining notes are on the crystal's structure and ground state.", "In a wide-gap oxide of Ti, V, Nb, Ta, Mo or W, the gap in r²SCAN is typically 0 to 15% below the measured edge of absorption, by our tests."], "caution": "The crystal's structure or ground state is in some doubt; see the notes after the results.", "structure": {"cell": {"a": 7.065, "b": 5.716, "c": 12.05, "beta": 91.36}, "sites": [["Ta", "2e", 0.1449, 0.25, 0.9394], ["Ta", "2e", 0.3424, 0.25, 0.4497], ["Sb", "2e", 0.5418, 0.25, 0.1582], ["Sb", "2e", 0.9781, 0.25, 0.6496], ["O", "2a", 0, 0, 0], ["O", "2d", 0.5, 0, 0.5], ["O", "2e", -0.0191, 0.25, 0.8045], ["O", "2e", 0.2248, 0.25, 0.5992], ["O", "2e", 0.3231, 0.25, 0.0684], ["O", "2e", 0.4595, 0.25, 0.3033], ["O", "4f", 0.1449, 0.0191, 0.3971], ["O", "4f", 0.3148, 0.0158, 0.8634]], "relaxed_in": "r²SCAN", "starting_structure": "a guess, made by putting other elements into another crystal's structure, and relaxing or resizing it with learned potentials"}, "values": {"mean_charges_e": {"Ta": 3.13, "Sb": 3.02, "O": -1.23}, "charges_of_unlike_sites_e": {"O1": -1.18, "O2": -1.18, "O3": -1.23, "O4": -1.22, "O5": -1.24, "O6": -1.25, "O7": -1.26, "O8": -1.25}, "mean_basin_volumes_Å3": {"Ta": 9.0, "Sb": 12.8, "O": 17.7}}, "ground_state": {"method": "r²SCAN", "program": "our DFT code", "energy_above_hull_meV_per_atom": 155, "magnetic_order": "none"}, "notes_on_the_results": {"notes": ["The basins leave out 9% of the cell, where the density is under 0.001 electrons per bohr³.", "The remaining notes are on the crystal's structure and ground state.", "The crystal lies 155 meV per atom above another structure of this formula, one from our own calculations in space group Cc."]}, "run_times": {"this_property": ["Our DFT code, r²SCAN single point with Bader charges (28 atoms, 80 k-points): 21 s on 16 vCPUs (Intel Xeon)."]}}